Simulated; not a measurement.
{"formula": "RbAc(SO4)2", "space_group": "P-1", "property": "orbital make-up of the electronic states", "method": {"name": "r²SCAN, with Löwdin's projections of the states", "program": "our DFT code", "known_error": "In our tests on 61 crystals, our DFT code and VASP agreed within 0.05 eV on a centre and 1 point on a share nine times in ten, but another choice of orbitals often changes a share by 10 to 60% of itself, and typically moves a centre by 0.1 eV, or by 0.3 for an early metal's d and 0.7 for a metal's p."}, "notes": ["Our DFT code projects the states on free atoms' orbitals, made orthogonal by Löwdin's method, and our own script averages over energy, so counts and shares are approximate.", "A shell's centre is the mean energy of the middle 80% of its filled states, over all its element's atoms, and its marks are the means around their 10% and 90% points. Its count includes its share of the bonds, so a formally empty shell has one too.", "What a shell has below the lowest energy that is counted, as in the 2s bands of N, O and F, is left out, so its count can be short.", "Energies are from the valence-band top, and states are counted down to −12 eV, or −17 for Rb 4p. A shell may have gaps between its marks, so its centre is a mean and needn't be a level. Weight in a distant band can pull a mark far out, and the centre too.", "The shares of the highest filled and the lowest empty state are means over any states that are degenerate with them. Those within 0.3 eV can differ, since a flatter band nearby can outweigh that state.", "The d shell of Ac is wide enough to take in part of the neighbours' states, so its weight in the filled states can be too high.", "The f shell of Ac is empty in the free atom, so its count is mixed in from other states, and its weight in the filled states depends much on the projection.", "r²SCAN puts the empty f levels of Ac too low, so their share of the lowest empty states can be too high.", "These states are calculated without spin–orbit coupling, which would split Rb 4p.", "The remaining notes are on the crystal's structure and ground state.", "The gap in r²SCAN is typically 20 to 30% too narrow, by our tests."], "caution": "Some of these results are doubtful; see the notes after them.", "structure": {"cell": {"a": 5.526, "b": 7.245, "c": 8.807, "alpha": 85.88, "beta": 88.34, "gamma": 89.47}, "sites": [["Rb", "2i", 0.248, 0.1546, 0.3175], ["Ac", "2i", 0.1961, 0.3256, 0.802], ["S", "2i", 0.2616, 0.6751, 0.4282], ["S", "2i", 0.2694, 0.8069, 0.9521], ["O", "2i", 0.0447, 0.7985, 0.4183], ["O", "2i", 0.1013, 0.6557, 0.9163], ["O", "2i", 0.1744, 0.8802, 0.0942], ["O", "2i", 0.2435, 0.5469, 0.3047], ["O", "2i", 0.2647, 0.5776, 0.5804], ["O", "2i", 0.2803, 0.952, 0.8267], ["O", "2i", 0.4843, 0.7863, 0.4009], ["O", "2i", 0.4859, 0.2751, 0.0254]], "relaxed_in": "r²SCAN", "starting_structure": "a guess, made by putting other elements into another crystal's structure, and relaxing or resizing it with learned potentials"}, "values": {"filled_shells": {"Rb 4p": {"electrons_per_atom": 6.0, "centre_eV": -7.57, "lower_mark_eV": -7.9, "upper_mark_eV": -6.6}, "Ac 6d": {"electrons_per_atom": 1.0, "centre_eV": -3.89, "lower_mark_eV": -7.6, "upper_mark_eV": -0.7}, "Ac 5f": {"electrons_per_atom": 0.4, "centre_eV": -3.08, "lower_mark_eV": -6.9, "upper_mark_eV": -0.4}, "S 3p": {"electrons_per_atom": 1.2, "centre_eV": -5.84, "lower_mark_eV": -6.3, "upper_mark_eV": -4.5}, "O 2p": {"electrons_per_atom": 4.8, "centre_eV": -2.55, "lower_mark_eV": -6.3, "upper_mark_eV": -0.3}}, "shares_within_0.3_eV_of_the_valence_band_top_percent": {"O 2p": 98, "the rest": 1}, "shares_within_0.3_eV_of_the_conduction_band_bottom_percent": {"Ac 6d": 6, "O 2p": 4, "Ac 5f": 3, "S 3p": 1, "the rest": 85}, "shares_of_the_highest_filled_state_percent": {"O 2p": 99, "the rest": 1}, "shares_of_the_lowest_empty_state_percent": {"O 2p": 3, "Ac 6d": 3, "Ac 5f": 2, "S 3p": 1, "the rest": 91}}, "ground_state": {"method": "r²SCAN", "program": "our DFT code", "energy_above_hull_meV_per_atom": 0, "magnetic_order": "none"}, "notes_on_the_results": {"notes": ["The highest energy at which Rb 4p holds most of the states is −7.25 eV, and the next band begins 0.85 eV above that.", "The rest of the states lies in shells that aren't named, such as most elements' outer s, or in no orbital, as between the atoms. At the conduction-band bottom it is so large that the named shells are a poor description. Most metals' empty p shells aren't projected on, so their neighbours' counts and shares take in part of that weight.", "The remaining notes are on the crystal's structure and ground state.", "Learned potentials relaxed some other structures of this formula and put them higher, and DFT didn't calculate them, so one may still be lower."]}, "run_times": {"this_property": ["Our DFT code, r²SCAN single point with density of states (24 atoms, 60 k-points, 560-point k-mesh for the density of states): 54 s on 16 vCPUs (AMD EPYC)."]}}